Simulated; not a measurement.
{"material": "F-43m TiPtSn(110) on F-43m SiGe(110)", "family": "junctions of semiconductors and insulators", "design": {"substrate": "SiGe", "film": "TiPtSn", "fit": 1}, "method": "One abrupt interface between two stoichiometric slabs in vacuum, at 0 K, with the film strained to the substrate. Indices are on the axes of each space group's standard setting. Each crystal was relaxed beforehand in r²SCAN+rVV10 in VASP. The learned potential PET-MAD ranked its faces and endings, and with D3 chose the arrangement, and but for magnetic metals and some other magnets set the film's thinning and inner displacements and each slab's far face, which DFT holds as they are. r²SCAN+rVV10 in our DFT code (PAW, 480 eV, dipole correction) relaxed up to 6 Å on each side of the interface, and the same atoms of each slab alone, for up to three pairs of endings. The values are those of the pair with the highest work of separation less the cost of its two cuts, which is the potential's less what the bare slabs gain in DFT. Band edges are those of the unstrained bulk crystals in HSE06, plus any spin–orbit shift from r²SCAN in VASP, lined up by the atoms' potentials in each slab's middle, and followed to the interface along any field there.", "check_against_measurements": {"summary": "The valence offsets were compared with published measurements on 103 pairs, whatever face was measured, and the conduction offsets on 40, many of them derived from measured gaps. They were 0.91 and 0.93 eV off (root mean square). Half of the valence offsets were within 0.38 eV, but 19 missed by over 1 eV, and the worst by 3.9 eV. Sorted afterwards, those with a face that is said to be made neutral by a partly filled plane, or with a warning of a field, did no better than predicting no change, and those with a gap of over 6 eV were about 1.2 eV off. The work and the dipole are unchecked. About a fifth of the library was added after this comparison: most of its magnets, ordered alloys and semimetals, every crystal of over 24 atoms, and those with Pr, Nd or a noble gas.", "properties": {"valence offset": {"bar": "missed, with a mean error in a change of 0.92 eV, against a bar of 0.35 and 1.76 for predicting no change", "least_change_taken_as_resolved": "0.95 eV"}, "conduction offset": {"bar": "missed, with a mean error in a change of 0.70 eV, against a bar of 0.35 and 1.42 for predicting no change", "least_change_taken_as_resolved": "0.95 eV"}}}, "known_limit": "Our DFT code often warns that a k-mesh, which is shifted off Γ, lacks the crystal's symmetry. For 107 bulk crystals with that warning, the HSE06 gaps were within 0.1 eV of VASP's. Its effect on the slabs is untested.", "warnings": ["Nothing tests how far the two crystals would react in time, or whether this interface could be grown. Other faces, endings or oxygen contents can give very different values."], "caution": "Some of these results are doubtful; see the notes after them.", "substrate": {"formula": "SiGe", "space_group": "F-43m", "lattice_lengths_A": [5.53, 5.53, 5.53], "face": "(110)", "cells_in_the_ending": 1, "outer_planes_before_relaxing": "SiGe, SiGe at 2.0 Å", "on_the_relaxed_bare_face": "each element's outermost atom lies at a depth of 0.0 Å for Ge and 0.8 Å for Si", "hse06_gap_eV": 1.01, "r2scan_rvv10_gap_without_spin_orbit_coupling_eV": 0.72, "spin_orbit_coupling_included": true, "bare_ionisation_energy_eV": 5.16, "bare_electron_affinity_eV": 4.15}, "film": {"formula": "TiPtSn", "space_group": "F-43m", "lattice_lengths_A": [6.178, 6.178, 6.178], "face": "(110)", "cells_in_the_ending": 1, "outer_planes_before_relaxing": "TiPtSn, TiPtSn at 2.2 Å", "on_the_relaxed_bare_face": "each element's outermost atom lies at a depth of 0.0 Å for Sn, 0.3 Å for Ti and 0.4 Å for Pt", "note": "The lattice lengths are the unstrained crystal's, and the bare levels the strained film's.", "hse06_gap_eV": 1.21, "r2scan_rvv10_gap_without_spin_orbit_coupling_eV": 0.99, "spin_orbit_coupling_included": true, "bare_ionisation_energy_eV": 4.86, "bare_electron_affinity_eV": 3.66}, "fit": "3 cells of TiPtSn(110) on 4 of SiGe(110), with [1-1-2] along [1-10], in 86.5 Å² and 203 atoms; the film is strained by +3.4% and +3.4% in the plane and −3.0% along its normal", "values": {"valence_offset_eV": -0.41, "conduction_offset_eV": -0.21, "work_of_separation_J_per_m2": 2.39, "shortest_distance_across_A": 2.44, "interface_dipole_eV": -0.7, "alignment": "staggered (type II), with the lower conduction edge in TiPtSn and the higher valence edge in SiGe"}, "standard_errors": {}, "definitions": {"valence_offset_eV": "The film's valence edge less the substrate's.", "conduction_offset_eV": "The film's conduction edge less the substrate's.", "work_of_separation_J_per_m2": "The energy to part the interface into two relaxed slabs, with the film still strained.", "shortest_distance_across_A": "The shortest distance between an atom of the substrate and one of the film.", "interface_dipole_eV": "How far joining raises the film's levels against the substrate's, from where a common vacuum level puts them."}, "search": ["the learned potential PET-MAD, with D3's dispersion, relaxed 32 placings, and has a work of separation of 2.37 J/m² for this one", "SiGe ends, before relaxing and in one cell of its face, in SiGe, SiGe at 2.0 Å", "TiPtSn ends, before relaxing and in one cell of its face, in TiPtSn, TiPtSn at 2.2 Å", "the far face of SiGe, away from the interface, is capped with hydrogen, which the count of atoms includes"], "other_endings": [], "bonding": "shortest distance across 2.44 Å (Pt–Si, the film's atom first); contacts within 1.17 times their covalent radii and 0.7 Å of both atoms' shortest: Pt–Si 2.3 per nm² at 2.44–2.50 Å, Ti–Si 2.3 per nm² at 2.54–2.62 Å, Sn–Si 1.2 per nm² at 2.59 Å, Sn–Ge 2.3 per nm² at 2.62–2.71 Å, Pt–Ge 2.3 per nm² at 2.63–2.69 Å, Ti–Ge 2.3 per nm² at 2.68–2.72 Å", "structure": {"cell_A": [[7.821, 0.0, 0.0], [0.0, 11.061, 0.0], [0.0, 0.0, 60.48]], "symbols": "Ge Si Ge Si Ge Si Ge Si Ge Si Ge Si Ge Si Ge Si Ge Si Ge Si Ge Si Ge Si H H Ge Si Ge Si Ge Si Ge Si Ge Si Ge Si Ge Si Ge Si Ge Si Ge Si Ge Si Ge Si H H Ge Si Ge Si Ge Si Ge Si Ge Si Ge Si Ge Si Ge Si Ge Si Ge Si Ge Si Ge Si H H Ge Si Ge Si Ge Si Ge Si Ge Si Ge Si Ge Si Ge Si Ge Si Ge Si Ge Si Ge Si H H Ti Pt Sn Ti Pt Sn Ti Pt Sn Ti Pt Sn Ti Pt Sn Ti Pt Sn Ti Pt Sn Ti Pt Sn Ti Pt Sn Ti Pt Sn Ti Pt Sn Ti Pt Sn Ti Pt Sn Ti Pt Sn Ti Pt Sn Ti Pt Sn Ti Pt Sn Ti Pt Sn Ti Pt Sn Ti Pt Sn Ti Pt Sn Ti Pt Sn Ti Pt Sn Ti Pt Sn Ti Pt Sn Ti Pt Sn Ti Pt Sn Ti Pt Sn Ti Pt Sn Ti Pt Sn Ti Pt Sn Ti Pt Sn Ti Pt Sn", "substrate_atoms": 104, "positions_from_the_learned_potential_A": [[1.96, 2.75, 8.41], [3.92, 1.4, 8.39], [0.01, 0.0, 10.33], [1.96, 4.15, 10.33], [1.96, 2.77, 12.28], [0.0, 1.38, 12.28], [0.0, 0.0, 14.24], [1.96, 4.15, 14.24], [1.96, 2.77, 16.19], [0.0, 1.38, 16.19], [0.0, 5.53, 18.15], [1.96, 4.15, 18.15], [1.96, 2.77, 20.1], [0.0, 1.38, 20.1], [0.0, 0.0, 22.06], [1.96, 4.15, 22.06], [1.96, 2.77, 24.01], [0.0, 1.38, 24.01], [0.02, 0.03, 25.99], [1.94, 4.13, 26.0], [2.04, 2.75, 27.98], [0.02, 1.44, 27.94], [7.58, 0.12, 29.88], [2.37, 4.25, 29.84], [1.96, 3.64, 7.16], [3.92, 0.52, 7.19], [1.96, 8.28, 8.41], [3.92, 6.93, 8.39], [0.01, 5.53, 10.33], [1.96, 9.68, 10.33], [1.96, 8.3, 12.28], [0.0, 6.91, 12.28], [0.0, 5.53, 14.24], [1.96, 9.68, 14.24], [1.96, 8.3, 16.19], [0.0, 6.91, 16.19], [0.0, 11.06, 18.15], [1.96, 9.68, 18.15], [1.96, 8.3, 20.1], [0.0, 6.91, 20.1], [0.0, 5.53, 22.06], [1.96, 9.68, 22.06], [1.96, 8.3, 24.01], [0.0, 6.91, 24.01], [7.8, 5.52, 25.98], [1.96, 9.69, 25.97], [1.91, 8.3, 27.91], [7.8, 6.92, 27.93], [0.24, 5.36, 29.7], [1.69, 9.48, 30.0], [1.96, 9.17, 7.16], [3.92, 6.05, 7.19], [5.87, 2.75, 8.41], [0.01, 1.4, 8.39], [3.92, 0.0, 10.33], [5.87, 4.15, 10.33], [5.87, 2.77, 12.28], [3.91, 1.38, 12.28], [3.91, 0.0, 14.24], [5.87, 4.15, 14.24], [5.87, 2.77, 16.19], [3.91, 1.38, 16.19], [3.91, 5.53, 18.15], [5.87, 4.15, 18.15], [5.87, 2.77, 20.1], [3.91, 1.38, 20.1], [3.91, 0.0, 22.06], [5.87, 4.15, 22.06], [5.87, 2.77, 24.01], [3.91, 1.38, 24.01], [3.93, 11.04, 25.96], [5.84, 4.14, 25.97], [5.84, 2.73, 27.91], [3.9, 1.3, 27.94], [3.63, 10.97, 29.89], [6.05, 4.13, 29.83], [5.87, 3.64, 7.16], [0.01, 0.52, 7.19], [5.87, 8.28, 8.41], [0.01, 6.93, 8.39], [3.92, 5.53, 10.33], [5.87, 9.68, 10.33], [5.87, 8.3, 12.28], [3.91, 6.91, 12.28], [3.91, 5.53, 14.24], [5.87, 9.68, 14.24], [5.87, 8.3, 16.19], [3.91, 6.91, 16.19], [3.91, 11.06, 18.15], [5.87, 9.68, 18.15], [5.87, 8.3, 20.1], [3.91, 6.91, 20.1], [3.91, 5.53, 22.06], [5.87, 9.68, 22.06], [5.87, 8.3, 24.01], [3.91, 6.91, 24.01], [3.88, 5.52, 25.95], [5.9, 9.69, 25.96], [5.83, 8.29, 27.89], [3.88, 6.93, 27.88], [4.31, 5.79, 29.92], [5.68, 9.68, 29.84], [5.87, 9.17, 7.16], [0.01, 6.05, 7.19], [3.66, 7.09, 53.05], [6.38, 0.72, 53.05], [3.81, 1.67, 53.32], [5.1, 10.87, 51.13], [2.48, 0.73, 51.11], [2.58, 9.09, 51.06], [1.19, 10.88, 48.98], [6.41, 0.75, 48.99], [6.46, 9.08, 49.01], [5.11, 10.89, 46.89], [5.11, 8.12, 46.89], [2.55, 9.08, 46.89], [6.41, 3.52, 44.77], [6.41, 0.75, 44.77], [3.86, 1.71, 44.77], [5.11, 10.89, 42.65], [2.5, 0.75, 42.65], [2.55, 9.08, 42.65], [1.2, 10.89, 40.53], [6.41, 0.75, 40.54], [3.86, 1.71, 40.53], [5.11, 10.89, 38.42], [2.5, 0.75, 38.42], [2.55, 9.08, 38.42], [1.22, 10.89, 36.34], [6.42, 0.74, 36.32], [3.87, 1.73, 36.33], [5.15, 10.9, 34.22], [2.55, 0.77, 34.22], [2.61, 9.12, 34.29], [1.24, 10.9, 32.15], [6.6, 0.76, 32.2], [3.92, 1.55, 32.0], [6.27, 3.4, 53.05], [1.17, 8.09, 53.05], [6.42, 9.04, 53.32], [7.7, 7.19, 51.13], [5.09, 8.11, 51.11], [5.19, 5.41, 51.06], [3.8, 7.19, 48.98], [1.2, 8.12, 48.99], [1.25, 5.39, 49.01], [7.72, 7.2, 46.89], [7.72, 4.44, 46.89], [5.16, 5.39, 46.89], [1.2, 10.89, 44.77], [1.2, 8.12, 44.77], [6.46, 9.08, 44.77], [7.72, 7.2, 42.65], [5.11, 8.12, 42.65], [5.16, 5.39, 42.65], [3.81, 7.2, 40.53], [1.2, 8.12, 40.54], [6.46, 9.08, 40.53], [7.72, 7.2, 38.42], [5.11, 8.12, 38.42], [5.16, 5.39, 38.42], [3.8, 7.18, 36.31], [1.19, 8.11, 36.32], [6.46, 9.08, 36.32], [7.7, 7.24, 34.23], [5.09, 8.06, 34.21], [5.05, 5.34, 34.1], [3.73, 7.21, 32.1], [1.36, 8.32, 32.11], [6.53, 9.03, 32.18], [1.06, 10.78, 53.05], [3.77, 4.41, 53.05], [1.2, 5.35, 53.32], [2.49, 3.5, 51.13], [7.7, 4.42, 51.11], [7.79, 1.72, 51.06], [6.41, 3.51, 48.98], [3.8, 4.43, 48.99], [3.85, 1.7, 49.01], [2.5, 3.52, 46.89], [2.5, 0.75, 46.89], [7.77, 1.71, 46.89], [3.81, 7.2, 44.77], [3.8, 4.44, 44.77], [1.25, 5.39, 44.77], [2.5, 3.52, 42.65], [7.72, 4.44, 42.65], [7.77, 1.71, 42.65], [6.41, 3.52, 40.53], [3.8, 4.44, 40.54], [1.25, 5.39, 40.53], [2.5, 3.52, 38.42], [7.72, 4.44, 38.42], [7.77, 1.71, 38.42], [6.39, 3.54, 36.3], [3.79, 4.44, 36.28], [1.23, 5.38, 36.29], [2.47, 3.47, 34.17], [7.64, 4.44, 34.17], [0.02, 1.72, 34.3], [6.22, 3.29, 32.22], [3.52, 4.29, 32.03], [1.14, 5.64, 32.18]], "relaxed_positions_A": [[1.96, 2.75, 8.41], [3.92, 1.4, 8.39], [0.01, 0.0, 10.33], [1.96, 4.15, 10.33], [1.96, 2.77, 12.28], [0.0, 1.38, 12.28], [0.0, 0.0, 14.24], [1.96, 4.15, 14.24], [1.96, 2.77, 16.19], [0.0, 1.38, 16.19], [0.0, 5.53, 18.15], [1.96, 4.15, 18.15], [1.96, 2.77, 20.1], [0.0, 1.38, 20.1], [0.0, 0.0, 22.06], [1.96, 4.15, 22.06], [1.96, 2.77, 24.01], [0.0, 1.38, 24.01], [0.02, 0.03, 25.99], [1.94, 4.13, 26.0], [2.06, 2.73, 27.97], [0.02, 1.44, 27.95], [7.57, 0.11, 29.89], [2.4, 4.26, 29.81], [1.96, 3.64, 7.16], [3.92, 0.52, 7.19], [1.96, 8.28, 8.41], [3.92, 6.93, 8.39], [0.01, 5.53, 10.33], [1.96, 9.68, 10.33], [1.96, 8.3, 12.28], [0.0, 6.91, 12.28], [0.0, 5.53, 14.24], [1.96, 9.68, 14.24], [1.96, 8.3, 16.19], [0.0, 6.91, 16.19], [0.0, 11.06, 18.15], [1.96, 9.68, 18.15], [1.96, 8.3, 20.1], [0.0, 6.91, 20.1], [0.0, 5.53, 22.06], [1.96, 9.68, 22.06], [1.96, 8.3, 24.01], [0.0, 6.91, 24.01], [7.8, 5.52, 25.98], [1.96, 9.69, 25.97], [1.91, 8.31, 27.93], [7.81, 6.93, 27.93], [0.25, 5.32, 29.66], [1.69, 9.46, 30.03], [1.96, 9.17, 7.16], [3.92, 6.05, 7.19], [5.87, 2.75, 8.41], [0.01, 1.4, 8.39], [3.92, 0.0, 10.33], [5.87, 4.15, 10.33], [5.87, 2.77, 12.28], [3.91, 1.38, 12.28], [3.91, 0.0, 14.24], [5.87, 4.15, 14.24], [5.87, 2.77, 16.19], [3.91, 1.38, 16.19], [3.91, 5.53, 18.15], [5.87, 4.15, 18.15], [5.87, 2.77, 20.1], [3.91, 1.38, 20.1], [3.91, 0.0, 22.06], [5.87, 4.15, 22.06], [5.87, 2.77, 24.01], [3.91, 1.38, 24.01], [3.93, 11.02, 25.94], [5.83, 4.13, 25.98], [5.82, 2.71, 27.91], [3.9, 1.26, 27.91], [3.63, 10.97, 29.89], [6.04, 4.12, 29.81], [5.87, 3.64, 7.16], [0.01, 0.52, 7.19], [5.87, 8.28, 8.41], [0.01, 6.93, 8.39], [3.92, 5.53, 10.33], [5.87, 9.68, 10.33], [5.87, 8.3, 12.28], [3.91, 6.91, 12.28], [3.91, 5.53, 14.24], [5.87, 9.68, 14.24], [5.87, 8.3, 16.19], [3.91, 6.91, 16.19], [3.91, 11.06, 18.15], [5.87, 9.68, 18.15], [5.87, 8.3, 20.1], [3.91, 6.91, 20.1], [3.91, 5.53, 22.06], [5.87, 9.68, 22.06], [5.87, 8.3, 24.01], [3.91, 6.91, 24.01], [3.88, 5.51, 25.95], [5.9, 9.68, 25.95], [5.82, 8.29, 27.89], [3.88, 6.92, 27.87], [4.34, 5.83, 29.95], [5.68, 9.67, 29.82], [5.87, 9.17, 7.16], [0.01, 6.05, 7.19], [3.68, 7.13, 53.08], [6.39, 0.76, 53.08], [3.83, 1.7, 53.35], [5.11, 10.91, 51.17], [2.5, 0.77, 51.15], [2.59, 9.13, 51.09], [1.21, 10.92, 49.01], [6.42, 0.79, 49.02], [6.48, 9.12, 49.04], [5.12, 10.93, 46.92], [5.12, 8.16, 46.92], [2.57, 9.12, 46.92], [6.43, 3.55, 44.8], [6.43, 0.79, 44.8], [3.87, 1.74, 44.8], [5.12, 10.93, 42.68], [2.52, 0.79, 42.69], [2.57, 9.12, 42.68], [1.21, 10.93, 40.57], [6.43, 0.79, 40.57], [3.87, 1.74, 40.57], [5.12, 10.93, 38.45], [2.52, 0.79, 38.45], [2.57, 9.12, 38.45], [1.23, 10.93, 36.34], [6.44, 0.78, 36.35], [3.89, 1.76, 36.35], [5.18, 10.95, 34.21], [2.58, 0.82, 34.22], [2.63, 9.18, 34.31], [1.24, 10.94, 32.15], [6.6, 0.83, 32.23], [3.92, 1.6, 31.98], [6.28, 3.44, 53.08], [1.18, 8.13, 53.08], [6.43, 9.08, 53.35], [7.72, 7.22, 51.17], [5.1, 8.14, 51.15], [5.2, 5.44, 51.09], [3.82, 7.23, 49.01], [1.21, 8.16, 49.02], [1.26, 5.43, 49.04], [7.73, 7.24, 46.92], [7.73, 4.47, 46.92], [5.18, 5.43, 46.92], [1.21, 10.93, 44.8], [1.21, 8.16, 44.8], [6.48, 9.12, 44.8], [7.73, 7.24, 42.68], [5.12, 8.16, 42.69], [5.18, 5.43, 42.68], [3.82, 7.24, 40.57], [1.21, 8.16, 40.57], [6.48, 9.12, 40.57], [7.73, 7.24, 38.45], [5.12, 8.16, 38.45], [5.18, 5.43, 38.45], [3.81, 7.21, 36.33], [1.21, 8.16, 36.35], [6.47, 9.12, 36.33], [7.72, 7.27, 34.25], [5.1, 8.1, 34.22], [5.1, 5.38, 34.13], [3.68, 7.22, 32.15], [1.36, 8.33, 32.17], [6.54, 9.07, 32.19], [1.07, 10.82, 53.08], [3.79, 4.44, 53.08], [1.22, 5.39, 53.35], [2.5, 3.54, 51.17], [7.71, 4.46, 51.15], [7.81, 1.76, 51.09], [6.42, 3.55, 49.01], [3.82, 4.47, 49.02], [3.87, 1.74, 49.04], [2.52, 3.55, 46.92], [2.52, 0.79, 46.92], [7.78, 1.74, 46.92], [3.82, 7.24, 44.8], [3.82, 4.47, 44.8], [1.26, 5.43, 44.8], [2.52, 3.55, 42.68], [7.73, 4.47, 42.69], [7.78, 1.74, 42.68], [6.43, 3.55, 40.57], [3.82, 4.47, 40.57], [1.26, 5.43, 40.57], [2.52, 3.55, 38.45], [7.73, 4.47, 38.45], [7.78, 1.74, 38.45], [6.4, 3.56, 36.33], [3.81, 4.48, 36.32], [1.25, 5.43, 36.32], [2.48, 3.54, 34.17], [7.68, 4.48, 34.22], [0.04, 1.77, 34.3], [6.25, 3.34, 32.22], [3.52, 4.36, 32.05], [1.05, 5.66, 32.14]], "largest_force_eV_per_A": 0.042}, "notes_on_the_results": {"warnings": ["Alone, the slab of SiGe has states deep in its gap, as a face that isn't fully reconstructed does. Its bare levels, the dipole and the work may therefore be far from a real surface's, and so may the line-up where the crystals hardly bond.", "Alone, the slab of TiPtSn has states deep in its gap, as a face that isn't fully reconstructed does. Its bare levels, the dipole and the work may therefore be far from a real surface's, and so may the line-up where the crystals hardly bond."]}, "run_times": ["structure search with the learned potential PET-MAD and D3 (203 atoms): 456 s on 16 vCPUs (AMD EPYC).", "r²SCAN+rVV10 potentials and edges of a bulk crystal in our DFT code, 2 runs (2 to 3 atoms): 3 to 5 s each on 16 vCPUs (AMD EPYC).", "HSE06 band edges of a bulk crystal in our DFT code, 2 runs (2 to 3 atoms): 4 to 8 s each on 16 vCPUs (AMD EPYC).", "r²SCAN+rVV10 relaxation of a slab in our DFT code, 3 runs (99 to 203 atoms): 60 to 1,510 s each on 16 vCPUs (AMD EPYC, Intel Xeon).", "r²SCAN+rVV10 single point of a slab in our DFT code (203 atoms): 294 s on 60 vCPUs (Intel Xeon).", "r²SCAN+rVV10 single point of a slab in our DFT code, 2 runs (99 to 104 atoms): 126 to 130 s each on 16 vCPUs (AMD EPYC, Intel Xeon)."]}